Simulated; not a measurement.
{"material": "P-3m1 CaMg₂Sb₂(0001) on P2₁/c La₂SiO₅(010)", "family": "junctions of semiconductors and insulators", "design": {"substrate": "La2SiO5", "film": "CaMg2Sb2", "fit": 1}, "method": "One abrupt interface between two stoichiometric slabs in vacuum, at 0 K, with the film strained to the substrate. Indices are on the axes of each space group's standard setting. Each crystal was relaxed beforehand in r²SCAN+rVV10 in VASP. The learned potential PET-MAD ranked its faces and endings, and with D3 chose the arrangement, and but for magnetic metals and some other magnets set the film's thinning and inner displacements and each slab's far face, which DFT holds as they are. r²SCAN+rVV10 in our DFT code (PAW, 480 eV, dipole correction) relaxed up to 6 Å on each side of the interface, and the same atoms of each slab alone, for up to three pairs of endings. The values are those of the pair with the highest work of separation less the cost of its two cuts, which is the potential's less what the bare slabs gain in DFT. Band edges are those of the unstrained bulk crystals in HSE06, plus any spin–orbit shift from r²SCAN in VASP, lined up by the atoms' potentials in each slab's middle, and followed to the interface along any field there.", "check_against_measurements": {"summary": "The valence offsets were compared with published measurements on 103 pairs, whatever face was measured, and the conduction offsets on 40, many of them derived from measured gaps. They were 0.91 and 0.93 eV off (root mean square). Half of the valence offsets were within 0.38 eV, but 19 missed by over 1 eV, and the worst by 3.9 eV. Sorted afterwards, those with a face that is said to be made neutral by a partly filled plane, or with a warning of a field, did no better than predicting no change, and those with a gap of over 6 eV were about 1.2 eV off. The work and the dipole are unchecked. About a fifth of the library was added after this comparison: most of its magnets, ordered alloys and semimetals, every crystal of over 24 atoms, and those with Pr, Nd or a noble gas.", "properties": {"valence offset": {"bar": "missed, with a mean error in a change of 0.92 eV, against a bar of 0.35 and 1.76 for predicting no change", "least_change_taken_as_resolved": "0.95 eV"}, "conduction offset": {"bar": "missed, with a mean error in a change of 0.70 eV, against a bar of 0.35 and 1.42 for predicting no change", "least_change_taken_as_resolved": "0.95 eV"}}}, "warnings": ["Only those faces of La₂SiO₅ that have small cells were tried, so it may have one of lower energy.", "Nothing tests how far the two crystals would react in time, or whether this interface could be grown. Other faces, endings or oxygen contents can give very different values."], "caution": "Some of these results are doubtful; see the notes after them.", "substrate": {"formula": "La2SiO5", "space_group": "P2_1/c", "lattice_lengths_A": [9.279, 7.502, 7.012], "face": "(010)", "cells_in_the_ending": 1, "outer_planes_before_relaxing": "O, La₂O₂ at 0.8 Å, SiO at 1.3 Å, O at 1.6 Å", "on_the_relaxed_bare_face": "each element's outermost atom lies at a depth of 0.0 Å for O, 0.9 Å for La and 1.2 Å for Si", "hse06_gap_eV": 6.24, "r2scan_rvv10_gap_without_spin_orbit_coupling_eV": 5.07, "spin_orbit_coupling_included": true, "bare_ionisation_energy_eV": 6.88, "bare_electron_affinity_eV": 0.64}, "film": {"formula": "CaMg2Sb2", "space_group": "P-3m1", "lattice_lengths_A": [4.652, 4.652, 7.538], "face": "(0001)", "cells_in_the_ending": 1, "outer_planes_before_relaxing": "Mg, Sb at 0.9 Å, Ca at 2.8 Å", "on_the_relaxed_bare_face": "each element's outermost atom lies at a depth of 0.0 Å for Mg, 0.6 Å for Sb and 2.6 Å for Ca", "note": "The lattice lengths are the unstrained crystal's, and the bare levels the strained film's.", "hse06_gap_eV": 1.17, "r2scan_rvv10_gap_without_spin_orbit_coupling_eV": 1.15, "spin_orbit_coupling_included": true, "bare_ionisation_energy_eV": 3.79, "bare_electron_affinity_eV": 2.62}, "fit": "10 cells of CaMg₂Sb₂(0001) on 3 of La₂SiO₅(010), with [11-20] along [100], in 185.0 Å² and 390 atoms; the film is strained by +0.1% and −1.4% in the plane and +0.4% along its normal", "values": {"valence_offset_eV": 4.12, "conduction_offset_eV": -0.94, "work_of_separation_J_per_m2": 0.95, "shortest_distance_across_A": 1.93, "interface_dipole_eV": 1.04, "alignment": "straddling (type I), with the lower conduction edge in CaMg₂Sb₂ and the higher valence edge in CaMg₂Sb₂"}, "standard_errors": {}, "definitions": {"valence_offset_eV": "The film's valence edge less the substrate's.", "conduction_offset_eV": "The film's conduction edge less the substrate's.", "work_of_separation_J_per_m2": "The energy to part the interface into two relaxed slabs, with the film still strained.", "shortest_distance_across_A": "The shortest distance between an atom of the substrate and one of the film.", "interface_dipole_eV": "How far joining raises the film's levels against the substrate's, from where a common vacuum level puts them."}, "search": ["the learned potential PET-MAD, with D3's dispersion, relaxed 32 placings, and has a work of separation of 1.03 J/m² for this one", "La₂SiO₅ ends, before relaxing and in one cell of its face, in O, La₂O₂ at 0.8 Å, SiO at 1.3 Å, O at 1.6 Å", "CaMg₂Sb₂ ends, before relaxing and in one cell of its face, in Mg, Sb at 0.9 Å, Ca at 2.8 Å"], "other_endings": [], "bonding": "shortest distance across 1.93 Å (Mg–O, the film's atom first); contacts within 1.17 times their covalent radii and 0.7 Å of both atoms' shortest: Mg–O 4.9 per nm² at 1.93–2.12 Å, Sb–La 4.3 per nm² at 3.25–3.72 Å, Mg–La 0.5 per nm² at 3.78 Å", "structure": {"cell_A": [[-2.962, 8.794, 0.0], [-18.073, -8.794, 0.0], [0.0, 0.0, 53.76]], "symbols": "O La O O La Si O O O O Si La O O La O O La O O La Si O O O O Si La O O La O O La O O La Si O O O O Si La O O La O O La O O La Si O O O O Si La O O La O O La O O La Si O O O O Si La O O La O O La O O La Si O O O O Si La O O La O O La O O La Si O O O O Si La O O La O O La O O La Si O O O O Si La O O La O O La O O La Si O O O O Si La O O La O O La O O La Si O O O O Si La O O La O O La O O La Si O O O O Si La O O La O O La O O La Si O O O O Si La O O La O O La O O La Si O O O O Si La O O La O O La O O La Si O O O O Si La O O La O O La O O La Si O O O O Si La O O La O Mg Sb Ca Sb Mg Mg Sb Ca Sb Mg Mg Sb Ca Sb Mg Mg Sb Ca Sb Mg Mg Sb Ca Sb Mg Mg Sb Ca Sb Mg Mg Sb Ca Sb Mg Mg Sb Ca Sb Mg Mg Sb Ca Sb Mg Mg Sb Ca Sb Mg Mg Sb Ca Sb Mg Mg Sb Ca Sb Mg Mg Sb Ca Sb Mg Mg Sb Ca Sb Mg Mg Sb Ca Sb Mg Mg Sb Ca Sb Mg Mg Sb Ca Sb Mg Mg Sb Ca Sb Mg Mg Sb Ca Sb Mg Mg Sb Ca Sb Mg Mg Sb Ca Sb Mg Mg Sb Ca Sb Mg Mg Sb Ca Sb Mg Mg Sb Ca Sb Mg Mg Sb Ca Sb Mg Mg Sb Ca Sb Mg Mg Sb Ca Sb Mg Mg Sb Ca Sb Mg Mg Sb Ca Sb Mg Mg Sb Ca Sb Mg", "substrate_atoms": 240, "positions_from_the_learned_potential_A": [[-11.34, -5.06, 6.68], [-10.14, -3.31, 7.73], [-7.19, 1.08, 7.47], [-10.04, -0.99, 7.48], [-12.16, -0.16, 7.53], [-14.4, 2.65, 7.84], [-12.31, -2.5, 7.92], [-7.8, -3.37, 8.27], [-13.22, 3.13, 8.9], [-8.73, 2.62, 8.84], [-6.51, -2.68, 8.99], [-8.86, 0.14, 9.16], [-11.23, 0.94, 9.28], [-13.72, -1.09, 9.4], [-10.93, 3.39, 9.68], [-9.12, 5.21, 10.29], [-9.73, -3.54, 10.32], [-11.54, -5.4, 11.04], [-10.11, -1.03, 11.18], [-7.68, 1.0, 11.2], [-12.45, 0.08, 11.23], [-9.94, -2.59, 11.6], [-12.31, 2.57, 11.66], [-9.83, 3.19, 11.92], [-11.19, -3.2, 12.46], [-8.71, -2.58, 12.71], [-11.11, 2.63, 12.76], [-8.62, -0.1, 13.11], [-13.36, -0.99, 13.13], [-10.91, 1.05, 13.17], [-9.48, 5.37, 13.33], [-11.35, 3.58, 14.04], [-11.89, -5.21, 14.07], [-10.02, -3.42, 14.78], [-7.41, 1.05, 14.94], [-9.86, -0.99, 14.98], [-12.12, -0.1, 15.0], [-14.61, 2.63, 15.35], [-12.22, -2.58, 15.4], [-7.69, -3.2, 15.65], [-13.35, 3.2, 16.21], [-8.82, 2.58, 16.46], [-6.42, -2.63, 16.51], [-8.91, 0.1, 16.86], [-11.18, 0.99, 16.88], [-13.63, -1.05, 16.92], [-11.01, 3.42, 17.08], [-9.14, 5.21, 17.79], [-9.69, -3.58, 17.82], [-11.56, -5.37, 18.53], [-10.12, -1.05, 18.69], [-7.67, 0.99, 18.73], [-12.42, 0.1, 18.75], [-9.93, -2.63, 19.1], [-12.32, 2.58, 19.15], [-9.84, 3.2, 19.4], [-11.17, -3.28, 19.98], [-8.75, -2.53, 20.23], [-11.11, 2.65, 20.27], [-8.62, -0.03, 20.62], [-13.37, -0.93, 20.67], [-10.93, 1.1, 20.73], [-9.51, 5.41, 20.7], [-11.31, 3.67, 21.5], [-12.5, -5.14, 22.37], [-10.07, -3.3, 22.27], [-7.22, 1.08, 22.38], [-9.82, -0.88, 22.58], [-12.16, 0.04, 22.66], [-14.53, 2.67, 23.27], [-12.22, -2.4, 22.8], [-7.84, -2.99, 23.28], [-13.13, 3.42, 23.64], [-8.82, 2.46, 23.7], [-6.42, -2.54, 23.97], [-8.78, 0.15, 24.34], [-11.0, 1.03, 24.62], [-13.83, -0.99, 24.16], [-10.81, 3.41, 24.32], [-9.0, 5.1, 24.98], [-7.29, 3.74, 6.68], [-6.09, 5.48, 7.73], [-18.26, -7.72, 7.47], [-3.02, -0.99, 7.48], [-5.15, -0.16, 7.53], [-7.39, 2.65, 7.84], [-5.3, -2.5, 7.92], [-3.75, 5.42, 8.27], [-6.21, 3.13, 8.9], [-1.72, 2.62, 8.84], [-2.46, 6.11, 8.99], [-1.85, 0.14, 9.16], [-4.22, 0.94, 9.28], [-6.71, -1.09, 9.4], [-3.92, 3.39, 9.68], [-2.1, 5.21, 10.29], [-5.68, 5.25, 10.32], [-7.49, 3.4, 11.04], [-3.1, -1.03, 11.18], [-0.67, 1.0, 11.2], [-5.44, 0.08, 11.23], [-5.89, 6.2, 11.6], [-5.29, 2.57, 11.66], [-2.82, 3.19, 11.92], [-7.14, 5.59, 12.46], [-4.66, 6.22, 12.71], [-4.1, 2.63, 12.76], [-1.61, -0.1, 13.11], [-6.35, -0.99, 13.13], [-3.9, 1.05, 13.17], [-2.47, 5.37, 13.33], [-4.34, 3.58, 14.04], [-7.84, 3.58, 14.07], [-5.97, 5.37, 14.78], [-0.39, 1.05, 14.94], [-2.85, -0.99, 14.98], [-5.11, -0.1, 15.0], [-7.6, 2.63, 15.35], [-8.17, 6.22, 15.4], [-3.64, 5.59, 15.65], [-6.34, 3.2, 16.21], [-1.8, 2.58, 16.46], [-2.37, 6.17, 16.51], [-1.9, 0.1, 16.86], [-4.17, 0.99, 16.88], [-6.62, -1.05, 16.92], [-4.0, 3.42, 17.08], [-2.13, 5.21, 17.79], [-5.64, 5.21, 17.82], [-7.51, 3.42, 18.53], [-3.11, -1.05, 18.69], [-0.66, 0.99, 18.73], [-5.41, 0.1, 18.75], [-5.88, 6.17, 19.1], [-5.31, 2.58, 19.15], [-2.83, 3.2, 19.4], [-7.17, 5.64, 19.93], [-4.67, 6.2, 20.21], [-4.08, 2.61, 20.24], [-1.54, -0.07, 20.65], [-6.39, -1.0, 20.58], [-3.88, 1.04, 20.65], [-2.47, 5.37, 20.8], [-4.28, 3.54, 21.54], [-7.85, 3.53, 21.39], [-6.04, 5.41, 22.16], [-18.3, -7.91, 22.59], [-2.8, -0.94, 22.56], [-5.07, -0.15, 22.44], [-7.54, 2.66, 22.71], [-5.33, -2.54, 22.73], [-3.85, 5.77, 23.12], [-6.31, 3.39, 23.47], [-1.92, 2.28, 23.71], [-2.52, 6.0, 24.04], [-1.86, 0.02, 24.45], [-4.14, 0.77, 24.45], [-6.48, -0.98, 24.47], [-4.07, 3.1, 24.12], [-2.61, 4.79, 25.12], [-18.35, -5.06, 6.68], [-17.15, -3.31, 7.73], [-14.21, 1.08, 7.47], [-17.05, -0.99, 7.48], [-19.18, -0.16, 7.53], [-18.45, -6.15, 7.84], [-19.32, -2.5, 7.92], [-14.81, -3.37, 8.27], [-17.27, -5.66, 8.9], [-12.78, -6.17, 8.84], [-13.52, -2.68, 8.99], [-15.88, 0.14, 9.16], [-18.24, 0.94, 9.28], [-2.66, 7.7, 9.4], [-14.98, -5.4, 9.68], [-13.17, -3.58, 10.29], [-16.74, -3.54, 10.32], [-18.55, -5.4, 11.04], [-17.13, -1.03, 11.18], [-14.69, 1.0, 11.2], [-19.46, 0.08, 11.23], [-16.95, -2.59, 11.6], [-16.36, -6.22, 11.66], [-13.88, -5.6, 11.92], [-18.2, -3.2, 12.46], [-15.73, -2.58, 12.71], [-15.16, -6.17, 12.76], [-15.63, -0.1, 13.11], [-20.38, -0.99, 13.13], [-17.92, 1.05, 13.17], [-13.53, -3.42, 13.33], [-15.4, -5.21, 14.04], [-18.9, -5.21, 14.07], [-17.03, -3.42, 14.78], [-14.42, 1.05, 14.94], [-16.87, -0.99, 14.98], [-19.13, -0.1, 15.0], [-18.66, -6.17, 15.35], [-19.23, -2.58, 15.4], [-14.7, -3.2, 15.65], [-17.4, -5.59, 16.21], [-12.87, -6.22, 16.46], [-13.43, -2.63, 16.51], [-15.92, 0.1, 16.86], [-18.19, 0.99, 16.88], [-20.64, -1.05, 16.92], [-15.06, -5.37, 17.08], [-13.19, -3.58, 17.79], [-16.7, -3.58, 17.82], [-18.57, -5.37, 18.53], [-17.13, -1.05, 18.69], [-14.68, 0.99, 18.73], [-19.43, 0.1, 18.75], [-16.94, -2.63, 19.1], [-16.37, -6.22, 19.15], [-13.89, -5.59, 19.4], [-18.2, -3.21, 19.97], [-15.73, -2.58, 20.2], [-15.16, -6.22, 20.25], [-15.61, -0.06, 20.73], [-20.37, -1.06, 20.63], [-17.92, 1.0, 20.62], [-13.56, -3.36, 20.74], [-15.44, -5.3, 21.54], [-18.73, -5.41, 21.59], [-17.08, -3.51, 22.25], [-14.34, 1.24, 22.5], [-16.84, -1.19, 22.54], [-19.08, -0.26, 22.56], [-18.58, -6.31, 22.92], [-19.36, -2.83, 22.94], [-14.71, -3.18, 22.87], [-17.41, -5.68, 23.9], [-15.36, 2.32, 24.66], [-13.53, -2.52, 23.78], [-16.0, -0.13, 24.58], [-17.71, 1.12, 23.68], [-20.48, -1.27, 24.66], [-14.61, -5.48, 23.98], [-13.38, -3.5, 25.03], [-12.07, -4.11, 47.08], [-14.06, -2.34, 46.46], [-11.55, -1.46, 44.5], [-12.06, -4.1, 42.66], [-14.05, -2.33, 41.73], [-12.06, -4.11, 39.75], [-14.06, -2.34, 38.82], [-11.55, -1.46, 36.95], [-12.06, -4.1, 35.09], [-14.05, -2.33, 34.16], [-12.06, -4.11, 32.18], [-14.1, -2.34, 31.25], [-11.61, -1.37, 29.46], [-12.06, -4.1, 28.07], [-13.95, -2.58, 26.68], [-16.57, -3.23, 47.08], [-18.56, -1.46, 46.46], [-16.05, -0.59, 44.5], [-16.57, -3.22, 42.66], [-18.56, -1.45, 41.73], [-16.57, -3.23, 39.75], [-18.56, -1.46, 38.82], [-16.05, -0.58, 36.95], [-16.57, -3.22, 35.09], [-18.56, -1.45, 34.16], [-16.57, -3.23, 32.18], [-18.54, -1.45, 31.27], [-16.2, -0.58, 29.21], [-16.85, -2.91, 26.6], [-19.27, -1.15, 26.33], [-13.55, 0.29, 47.08], [-15.54, 2.06, 46.46], [-13.03, 2.93, 44.5], [-13.54, 0.29, 42.66], [-15.53, 2.07, 41.73], [-13.54, 0.29, 39.75], [-15.54, 2.06, 38.82], [-13.03, 2.94, 36.95], [-13.54, 0.29, 35.09], [-15.53, 2.07, 34.16], [-13.54, 0.29, 32.18], [-15.57, 2.03, 31.28], [-13.05, 2.77, 29.5], [-13.75, 0.19, 27.55], [-15.28, 2.39, 26.65], [-18.05, 1.17, 47.08], [-17.08, -5.85, 46.46], [-14.57, -4.98, 44.5], [-18.05, 1.17, 42.66], [-17.08, -5.85, 41.73], [-18.05, 1.17, 39.75], [-17.08, -5.86, 38.82], [-14.57, -4.98, 36.95], [-18.05, 1.17, 35.09], [-17.08, -5.85, 34.16], [-18.05, 1.17, 32.18], [-17.07, -5.82, 31.29], [-14.59, -5.07, 29.42], [-15.15, -7.33, 27.09], [-17.46, -5.63, 25.95], [-1.52, 2.05, 47.08], [-3.51, 3.82, 46.46], [-19.07, -4.1, 44.5], [-1.51, 2.05, 42.66], [-3.51, 3.82, 41.73], [-1.52, 2.05, 39.75], [-3.51, 3.82, 38.82], [-19.07, -4.1, 36.95], [-1.51, 2.05, 35.09], [-3.51, 3.82, 34.16], [-1.52, 2.05, 32.18], [-3.48, 3.81, 31.27], [-18.86, -4.09, 29.35], [-1.5, 2.04, 27.43], [-3.19, 4.27, 26.94], [-6.02, 2.93, 47.08], [-8.01, 4.7, 46.46], [-5.5, 5.57, 44.5], [-6.02, 2.93, 42.66], [-8.01, 4.7, 41.73], [-6.02, 2.93, 39.75], [-8.01, 4.7, 38.82], [-5.5, 5.57, 36.95], [-6.02, 2.93, 35.09], [-8.01, 4.7, 34.16], [-6.02, 2.93, 32.18], [-8.02, 4.67, 31.26], [-5.56, 5.3, 29.39], [-5.9, 2.88, 27.07], [-8.07, 4.67, 26.61], [-3.0, 6.45, 47.08], [-2.03, -0.58, 46.46], [-17.59, -8.5, 44.5], [-3.0, 6.45, 42.66], [-2.02, -0.57, 41.73], [-3.0, 6.44, 39.75], [-2.03, -0.58, 38.82], [-17.59, -8.5, 36.95], [-3.0, 6.45, 35.09], [-2.02, -0.57, 34.16], [-3.0, 6.44, 32.18], [-2.04, -0.54, 31.23], [-17.31, -8.23, 29.37], [-2.87, 6.6, 28.23], [-2.02, -0.57, 28.16], [-4.54, -1.47, 47.08], [-6.53, 0.3, 46.46], [-4.02, 1.17, 44.5], [-4.54, -1.46, 42.66], [-6.53, 0.31, 41.73], [-4.54, -1.47, 39.75], [-6.53, 0.3, 38.82], [-4.02, 1.18, 36.95], [-4.54, -1.46, 35.09], [-6.53, 0.31, 34.16], [-4.54, -1.47, 32.18], [-6.54, 0.3, 31.27], [-4.24, 1.33, 29.35], [-4.46, -1.57, 27.66], [-5.42, 0.18, 25.85], [-9.04, -0.59, 47.08], [-11.03, 1.18, 46.46], [-8.52, 2.05, 44.5], [-9.04, -0.58, 42.66], [-11.03, 1.19, 41.73], [-9.04, -0.59, 39.75], [-11.03, 1.18, 38.82], [-8.53, 2.06, 36.95], [-9.04, -0.58, 35.09], [-11.03, 1.19, 34.16], [-9.04, -0.59, 32.18], [-11.01, 1.18, 31.29], [-8.46, 1.99, 29.29], [-8.99, -0.59, 27.49], [-11.27, 0.88, 26.6], [-10.53, 3.81, 47.08], [-9.55, -3.22, 46.46], [-7.04, -2.34, 44.5], [-10.52, 3.81, 42.66], [-9.55, -3.21, 41.73], [-10.52, 3.81, 39.75], [-9.55, -3.22, 38.82], [-7.04, -2.34, 36.95], [-10.52, 3.81, 35.09], [-9.55, -3.21, 34.16], [-10.52, 3.81, 32.18], [-9.54, -3.21, 31.27], [-7.01, -2.31, 29.41], [-10.62, 3.6, 27.59], [-9.61, -3.25, 27.29]], "relaxed_positions_A": [[-11.34, -5.06, 6.68], [-10.14, -3.31, 7.73], [-7.19, 1.08, 7.47], [-10.04, -0.99, 7.48], [-12.16, -0.16, 7.53], [-14.4, 2.65, 7.84], [-12.31, -2.5, 7.92], [-7.8, -3.37, 8.27], [-13.22, 3.13, 8.9], [-8.73, 2.62, 8.84], [-6.51, -2.68, 8.99], [-8.86, 0.14, 9.16], [-11.23, 0.94, 9.28], [-13.72, -1.09, 9.4], [-10.93, 3.39, 9.68], [-9.12, 5.21, 10.29], [-9.73, -3.54, 10.32], [-11.54, -5.4, 11.04], [-10.11, -1.03, 11.18], [-7.68, 1.0, 11.2], [-12.45, 0.08, 11.23], [-9.94, -2.59, 11.6], [-12.31, 2.57, 11.66], [-9.83, 3.19, 11.92], [-11.19, -3.2, 12.46], [-8.71, -2.58, 12.71], [-11.11, 2.63, 12.76], [-8.62, -0.1, 13.11], [-13.36, -0.99, 13.13], [-10.91, 1.05, 13.17], [-9.48, 5.37, 13.33], [-11.35, 3.58, 14.04], [-11.89, -5.21, 14.07], [-10.02, -3.42, 14.78], [-7.41, 1.05, 14.94], [-9.86, -0.99, 14.98], [-12.12, -0.1, 15.0], [-14.61, 2.63, 15.35], [-12.22, -2.58, 15.4], [-7.69, -3.2, 15.65], [-13.35, 3.2, 16.21], [-8.82, 2.58, 16.46], [-6.42, -2.63, 16.51], [-8.91, 0.1, 16.86], [-11.18, 0.99, 16.88], [-13.63, -1.05, 16.92], [-11.01, 3.42, 17.08], [-9.14, 5.21, 17.79], [-9.69, -3.58, 17.82], [-11.56, -5.37, 18.53], [-10.12, -1.05, 18.69], [-7.67, 0.99, 18.73], [-12.42, 0.1, 18.75], [-9.93, -2.63, 19.1], [-12.32, 2.58, 19.15], [-9.84, 3.2, 19.4], [-11.16, -3.3, 19.98], [-8.75, -2.53, 20.23], [-11.11, 2.65, 20.27], [-8.62, -0.04, 20.63], [-13.36, -0.93, 20.66], [-10.93, 1.09, 20.74], [-9.51, 5.41, 20.74], [-11.3, 3.67, 21.51], [-12.46, -5.13, 22.32], [-10.08, -3.32, 22.27], [-7.21, 1.08, 22.35], [-9.83, -0.89, 22.58], [-12.17, 0.03, 22.69], [-14.54, 2.67, 23.25], [-12.22, -2.41, 22.83], [-7.83, -2.99, 23.25], [-13.12, 3.41, 23.62], [-8.82, 2.45, 23.69], [-6.43, -2.53, 23.98], [-8.79, 0.14, 24.34], [-11.01, 1.04, 24.61], [-13.84, -1.01, 24.2], [-10.8, 3.4, 24.31], [-9.04, 5.09, 25.0], [-7.29, 3.74, 6.68], [-6.09, 5.48, 7.73], [-18.26, -7.72, 7.47], [-3.02, -0.99, 7.48], [-5.15, -0.16, 7.53], [-7.39, 2.65, 7.84], [-5.3, -2.5, 7.92], [-3.75, 5.42, 8.27], [-6.21, 3.13, 8.9], [-1.72, 2.62, 8.84], [-2.46, 6.11, 8.99], [-1.85, 0.14, 9.16], [-4.22, 0.94, 9.28], [-6.71, -1.09, 9.4], [-3.92, 3.39, 9.68], [-2.1, 5.21, 10.29], [-5.68, 5.25, 10.32], [-7.49, 3.4, 11.04], [-3.1, -1.03, 11.18], [-0.67, 1.0, 11.2], [-5.44, 0.08, 11.23], [-5.89, 6.2, 11.6], [-5.29, 2.57, 11.66], [-2.82, 3.19, 11.92], [-7.14, 5.59, 12.46], [-4.66, 6.22, 12.71], [-4.1, 2.63, 12.76], [-1.61, -0.1, 13.11], [-6.35, -0.99, 13.13], [-3.9, 1.05, 13.17], [-2.47, 5.37, 13.33], [-4.34, 3.58, 14.04], [-7.84, 3.58, 14.07], [-5.97, 5.37, 14.78], [-0.39, 1.05, 14.94], [-2.85, -0.99, 14.98], [-5.11, -0.1, 15.0], [-7.6, 2.63, 15.35], [-8.17, 6.22, 15.4], [-3.64, 5.59, 15.65], [-6.34, 3.2, 16.21], [-1.8, 2.58, 16.46], [-2.37, 6.17, 16.51], [-1.9, 0.1, 16.86], [-4.17, 0.99, 16.88], [-6.62, -1.05, 16.92], [-4.0, 3.42, 17.08], [-2.13, 5.21, 17.79], [-5.64, 5.21, 17.82], [-7.51, 3.42, 18.53], [-3.11, -1.05, 18.69], [-0.66, 0.99, 18.73], [-5.41, 0.1, 18.75], [-5.88, 6.17, 19.1], [-5.31, 2.58, 19.15], [-2.83, 3.2, 19.4], [-7.17, 5.63, 19.93], [-4.67, 6.21, 20.21], [-4.08, 2.6, 20.25], [-1.54, -0.08, 20.67], [-6.39, -1.0, 20.57], [-3.88, 1.03, 20.66], [-2.47, 5.35, 20.82], [-4.27, 3.55, 21.55], [-7.84, 3.55, 21.38], [-6.04, 5.4, 22.16], [-18.27, -7.89, 22.54], [-2.8, -0.94, 22.57], [-5.08, -0.14, 22.46], [-7.54, 2.66, 22.7], [-5.31, -2.53, 22.76], [-3.84, 5.74, 23.13], [-6.31, 3.39, 23.47], [-1.91, 2.26, 23.68], [-2.51, 6.0, 24.05], [-1.88, 0.01, 24.49], [-4.16, 0.8, 24.45], [-6.5, -0.97, 24.48], [-4.04, 3.12, 24.13], [-2.59, 4.81, 25.13], [-18.35, -5.06, 6.68], [-17.15, -3.31, 7.73], [-14.21, 1.08, 7.47], [-17.05, -0.99, 7.48], [-19.18, -0.16, 7.53], [-18.45, -6.15, 7.84], [-19.32, -2.5, 7.92], [-14.81, -3.37, 8.27], [-17.27, -5.66, 8.9], [-12.78, -6.17, 8.84], [-13.52, -2.68, 8.99], [-15.88, 0.14, 9.16], [-18.24, 0.94, 9.28], [-2.66, 7.7, 9.4], [-14.98, -5.4, 9.68], [-13.17, -3.58, 10.29], [-16.74, -3.54, 10.32], [-18.55, -5.4, 11.04], [-17.13, -1.03, 11.18], [-14.69, 1.0, 11.2], [-19.46, 0.08, 11.23], [-16.95, -2.59, 11.6], [-16.36, -6.22, 11.66], [-13.88, -5.6, 11.92], [-18.2, -3.2, 12.46], [-15.73, -2.58, 12.71], [-15.16, -6.17, 12.76], [-15.63, -0.1, 13.11], [-20.38, -0.99, 13.13], [-17.92, 1.05, 13.17], [-13.53, -3.42, 13.33], [-15.4, -5.21, 14.04], [-18.9, -5.21, 14.07], [-17.03, -3.42, 14.78], [-14.42, 1.05, 14.94], [-16.87, -0.99, 14.98], [-19.13, -0.1, 15.0], [-18.66, -6.17, 15.35], [-19.23, -2.58, 15.4], [-14.7, -3.2, 15.65], [-17.4, -5.59, 16.21], [-12.87, -6.22, 16.46], [-13.43, -2.63, 16.51], [-15.92, 0.1, 16.86], [-18.19, 0.99, 16.88], [-20.64, -1.05, 16.92], [-15.06, -5.37, 17.08], [-13.19, -3.58, 17.79], [-16.7, -3.58, 17.82], [-18.57, -5.37, 18.53], [-17.13, -1.05, 18.69], [-14.68, 0.99, 18.73], [-19.43, 0.1, 18.75], [-16.94, -2.63, 19.1], [-16.37, -6.22, 19.15], [-13.89, -5.59, 19.4], [-18.21, -3.22, 19.96], [-15.72, -2.58, 20.19], [-15.15, -6.22, 20.26], [-15.61, -0.08, 20.75], [-20.37, -1.06, 20.61], [-17.92, 0.99, 20.63], [-13.56, -3.38, 20.77], [-15.42, -5.29, 21.54], [-18.76, -5.39, 21.55], [-17.08, -3.52, 22.24], [-14.36, 1.23, 22.5], [-16.85, -1.19, 22.54], [-19.09, -0.28, 22.57], [-18.58, -6.3, 22.88], [-19.37, -2.84, 22.94], [-14.72, -3.17, 22.88], [-17.43, -5.63, 23.87], [-15.37, 2.34, 24.64], [-13.54, -2.54, 23.81], [-16.0, -0.12, 24.6], [-17.71, 1.12, 23.66], [-20.47, -1.26, 24.65], [-14.64, -5.5, 23.99], [-13.42, -3.53, 25.06], [-12.07, -4.09, 47.14], [-14.06, -2.32, 46.52], [-11.55, -1.45, 44.56], [-12.07, -4.09, 42.72], [-14.06, -2.32, 41.79], [-12.07, -4.1, 39.81], [-14.06, -2.33, 38.88], [-11.55, -1.45, 37.01], [-12.07, -4.09, 35.15], [-14.06, -2.32, 34.22], [-12.07, -4.1, 32.24], [-14.11, -2.32, 31.29], [-11.61, -1.35, 29.5], [-12.06, -4.07, 28.07], [-13.96, -2.55, 26.69], [-16.58, -3.22, 47.14], [-18.57, -1.44, 46.52], [-16.06, -0.57, 44.56], [-16.57, -3.21, 42.72], [-18.56, -1.44, 41.79], [-16.57, -3.22, 39.81], [-18.57, -1.45, 38.88], [-16.06, -0.57, 37.01], [-16.57, -3.21, 35.15], [-18.56, -1.44, 34.22], [-16.57, -3.22, 32.24], [-18.54, -1.43, 31.31], [-16.19, -0.55, 29.27], [-16.87, -2.88, 26.63], [-19.26, -1.12, 26.34], [-13.55, 0.3, 47.14], [-15.54, 2.07, 46.52], [-13.03, 2.95, 44.56], [-13.55, 0.31, 42.72], [-15.54, 2.08, 41.79], [-13.55, 0.3, 39.81], [-15.54, 2.07, 38.88], [-13.04, 2.95, 37.01], [-13.55, 0.31, 35.15], [-15.54, 2.08, 34.22], [-13.55, 0.3, 32.24], [-15.57, 2.04, 31.33], [-13.06, 2.79, 29.55], [-13.77, 0.23, 27.56], [-15.28, 2.44, 26.63], [-18.06, 1.18, 47.14], [-17.09, -5.84, 46.52], [-14.57, -4.97, 44.56], [-18.05, 1.19, 42.72], [-17.08, -5.84, 41.79], [-18.05, 1.18, 39.81], [-17.08, -5.84, 38.88], [-14.58, -4.97, 37.01], [-18.05, 1.19, 35.15], [-17.08, -5.84, 34.22], [-18.05, 1.18, 32.24], [-17.07, -5.8, 31.32], [-14.57, -5.05, 29.48], [-15.18, -7.28, 27.07], [-17.51, -5.58, 25.93], [-1.53, 2.06, 47.14], [-3.52, 3.83, 46.52], [-19.08, -4.09, 44.56], [-1.52, 2.07, 42.72], [-3.51, 3.84, 41.79], [-1.52, 2.06, 39.81], [-3.51, 3.83, 38.88], [-19.08, -4.09, 37.01], [-1.52, 2.07, 35.15], [-3.51, 3.84, 34.22], [-1.52, 2.06, 32.24], [-3.48, 3.82, 31.31], [-18.88, -4.06, 29.4], [-1.53, 2.06, 27.43], [-3.18, 4.29, 26.96], [-6.03, 2.94, 47.14], [-8.02, 4.71, 46.52], [-5.51, 5.58, 44.56], [-6.02, 2.95, 42.72], [-8.02, 4.72, 41.79], [-6.03, 2.94, 39.81], [-8.02, 4.71, 38.88], [-5.51, 5.59, 37.01], [-6.02, 2.95, 35.15], [-8.02, 4.72, 34.22], [-6.03, 2.94, 32.24], [-8.03, 4.68, 31.29], [-5.56, 5.33, 29.46], [-5.86, 2.92, 27.12], [-8.08, 4.65, 26.61], [-3.01, 6.46, 47.14], [-2.03, -0.56, 46.52], [-17.6, -8.49, 44.56], [-3.0, 6.46, 42.72], [-2.03, -0.56, 41.79], [-3.0, 6.46, 39.81], [-2.03, -0.57, 38.88], [-17.6, -8.48, 37.01], [-3.0, 6.46, 35.15], [-2.03, -0.56, 34.22], [-3.0, 6.46, 32.24], [-2.05, -0.53, 31.27], [-17.3, -8.21, 29.4], [-2.89, 6.63, 28.22], [-2.02, -0.54, 28.22], [-4.55, -1.46, 47.14], [-6.54, 0.31, 46.52], [-4.03, 1.19, 44.56], [-4.54, -1.45, 42.72], [-6.53, 0.32, 41.79], [-4.55, -1.46, 39.81], [-6.54, 0.31, 38.88], [-4.03, 1.19, 37.01], [-4.54, -1.45, 35.15], [-6.53, 0.32, 34.22], [-4.55, -1.46, 32.24], [-6.55, 0.31, 31.3], [-4.25, 1.34, 29.42], [-4.44, -1.59, 27.63], [-5.44, 0.21, 25.88], [-9.05, -0.58, 47.14], [-11.04, 1.19, 46.52], [-8.53, 2.07, 44.56], [-9.05, -0.57, 42.72], [-11.04, 1.2, 41.79], [-9.05, -0.58, 39.81], [-11.04, 1.19, 38.88], [-8.53, 2.07, 37.01], [-9.05, -0.57, 35.15], [-11.04, 1.2, 34.22], [-9.05, -0.58, 32.24], [-11.01, 1.19, 31.33], [-8.49, 1.99, 29.32], [-9.02, -0.6, 27.49], [-11.29, 0.88, 26.59], [-10.53, 3.82, 47.14], [-9.56, -3.2, 46.52], [-7.05, -2.33, 44.56], [-10.53, 3.82, 42.72], [-9.56, -3.2, 41.79], [-10.53, 3.82, 39.81], [-9.56, -3.2, 38.88], [-7.05, -2.33, 37.01], [-10.53, 3.82, 35.15], [-9.56, -3.2, 34.22], [-10.53, 3.82, 32.24], [-9.54, -3.2, 31.31], [-7.01, -2.31, 29.43], [-10.63, 3.59, 27.61], [-9.62, -3.26, 27.26]], "largest_force_eV_per_A": 0.018}, "notes_on_the_results": {"warnings": ["The joined cell has rearranged, moving an atom of Mg in CaMg₂Sb₂ by 1.6 Å, and another search could end elsewhere."]}, "run_times": ["structure search with the learned potential PET-MAD and D3 (390 atoms): 1,388 s on 16 vCPUs (AMD EPYC).", "r²SCAN+rVV10 potentials and edges of a bulk crystal in our DFT code, 2 runs (5 to 32 atoms): 6 to 19 s each on 16 vCPUs (Intel Xeon).", "HSE06 band edges of a bulk crystal in our DFT code (32 atoms): 12 s on 60 vCPUs (AMD EPYC).", "HSE06 band edges of a bulk crystal in our DFT code (5 atoms): 7 s on 16 vCPUs (AMD EPYC).", "r²SCAN+rVV10 relaxation of a slab in our DFT code (390 atoms): 1,607 s on 60 vCPUs (Intel Xeon).", "r²SCAN+rVV10 single point of a slab in our DFT code (390 atoms): 491 s on 60 vCPUs (Intel Xeon).", "r²SCAN+rVV10 relaxation of a slab in our DFT code, 2 runs (150 to 240 atoms): 239 to 425 s each on 16 vCPUs (Intel Xeon).", "r²SCAN+rVV10 single point of a slab in our DFT code, 2 runs (150 to 240 atoms): 221 to 227 s each on 16 vCPUs (Intel Xeon)."]}